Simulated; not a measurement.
{"formula": "Y2Ni9Al", "space_group": "Cmmm", "property": "Bader charges", "method": {"name": "r²SCAN, with Bader's analysis of the density", "program": "our DFT code", "known_error": "In our tests on over 100 crystals, our DFT code's and VASP's mean charges of an element differed by 0.01 e in the median, and by about 0.3 e at most, in perchlorates, where our DFT code's match a calculation with all the electrons."}, "notes": ["Sites are numbered by element in the order of the structure's list, and are given only where an element's atoms differ by 0.05 e or more.", "A Bader charge is not an oxidation state: in a salt it's usually smaller, and in an alloy it also counts how the atoms share the space.", "Our own script averages the atoms' charges, and gives any maximum of the density on a bond between two like atoms of a non-metal or metalloid to those atoms.", "Electrons between the atoms, as in an electride, count as an atom's unless the density has a maximum there."], "caution": "The crystal's structure or ground state is in some doubt; see the notes after the results.", "values": {"mean_charges_e": {"Y": 1.72, "Ni": -0.58, "Al": 1.77}, "charges_of_unlike_sites_e": {"Ni1": -0.36, "Ni2": -0.38, "Ni3": -0.79, "Ni4": -0.62}, "mean_basin_volumes_Å3": {"Y": 14.2, "Ni": 14.1, "Al": 7.0}}, "structure": {"cell": {"a": 4.891, "b": 8.379, "c": 7.911}, "sites": [["Y", "4k", 0, 0, 0.2364], ["Ni", "2b", 0.5, 0, 0], ["Ni", "4e", 0.25, 0.25, 0], ["Ni", "4f", 0.25, 0.25, 0.5], ["Ni", "8n", 0, 0.3318, 0.249], ["Al", "2c", 0.5, 0, 0.5]], "relaxed_in": "r²SCAN", "starting_structure": "a guess, made by putting other elements into another crystal's structure, and relaxing or resizing it with learned potentials"}, "ground_state": {"method": "r²SCAN", "program": "our DFT code", "energy_above_hull_meV_per_atom": 3, "magnetic_order": "ferromagnetic"}, "notes_on_the_results": {"notes": ["The remaining notes are on the crystal's structure and ground state.", "DFT often gives a metal weak moments that the real one lacks, so this one's may not be real."]}, "run_times": {"this_property": ["Our DFT code, r²SCAN single point with Bader charges (12 atoms, 600 k-points, spin-polarised): 65 s on 16 vCPUs (AMD EPYC)."]}}